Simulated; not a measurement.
{"material": "amorphous Al₅₇Si₂₅Sc₁₈ oxide", "family": "silicate, aluminate and oxynitride glasses", "design": {"Al": 57, "Mg": 0, "Sr": 0, "La": 0, "Y": 0, "Sc": 18, "Ta": 0, "Ti": 0, "nitrogen": 0}, "nominal_atomic_percent": {"Al": 21.71, "Si": 9.52, "Sc": 6.86, "O": 61.91}, "method": "One small cell of this glass, which a learned potential quenched from the melt. r²SCAN in the DFT code relaxed the atoms without spin, in a cell whose volume the potential had set, and HSE06 was run on the result. A gap lies between a cell's highest filled and lowest empty levels at Γ, so tail and defect states count. The formation energy is from the elements' crystals and O₂ and N₂ molecules, with no correction. The quench is many orders of magnitude faster than any real melt's, and the glass has no hydrogen or pores, so a deposited film may be denser or lighter. This composition may crystallise or unmix when it is really melted.", "check_against_measurements": "None of these values has been checked against measurements.", "atoms_in_the_cell": {"Al": 17, "O": 49, "Sc": 5, "Si": 8}, "shows_crystalline_order": false, "formation_energy_ev_per_atom": -3.157, "r2scan_gap_ev": 4.545, "hse06_gap_ev": 5.822, "relaxation": {"converged": true, "steps": 6, "energy_change_ev": -0.092, "largest_force_left_ev_per_angstrom": 0.037}, "structure_from_the_learned_potential": {"cubic_cell_side_angstrom": 9.984, "positions_angstrom": {"Al": [[9.703, 0.092, 6.808], [9.397, 3.036, 5.333], [1.74, 1.739, 5.212], [4.008, 5.045, 3.733], [7.351, 3.091, 3.743], [8.258, 6.057, 4.805], [0.774, 7.32, 6.569], [1.428, 9.06, 9.182], [1.312, 6.798, 3.488], [8.375, 7.746, 2.678], [8.806, 2.353, 8.186], [5.929, 3.42, 8.94], [7.694, 1.8, 0.897], [5.078, 3.132, 2.083], [5.589, 8.14, 3.973], [1.874, 3.625, 2.864], [5.169, 5.912, 5.975]], "O": [[8.7, 3.553, 6.925], [0.368, 1.649, 6.304], [3.281, 5.77, 9.625], [3.062, 8.319, 8.721], [6.991, 2.9, 2.049], [1.824, 0.307, 4.314], [9.403, 6.327, 6.17], [4.688, 6.618, 4.433], [5.177, 3.031, 7.44], [8.866, 9.328, 5.531], [5.799, 2.869, 4.388], [3.557, 3.244, 3.135], [8.382, 7.514, 8.502], [2.223, 5.336, 3.271], [2.204, 8.124, 2.777], [0.303, 2.758, 9.03], [4.076, 9.14, 4.557], [8.604, 0.575, 8.077], [7.436, 2.551, 9.287], [5.52, 7.702, 9.659], [6.814, 0.266, 0.684], [4.899, 3.429, 0.341], [0.968, 3.054, 4.301], [0.831, 8.902, 7.471], [0.578, 7.858, 0.081], [8.501, 9.472, 2.927], [6.447, 9.823, 4.574], [3.36, 2.002, 5.82], [4.4, 6.653, 7.312], [5.471, 8.564, 2.277], [5.519, 9.565, 7.945], [9.628, 5.458, 9.346], [4.974, 1.235, 2.387], [7.199, 7.236, 3.9], [6.887, 5.788, 6.078], [8.195, 7.145, 1.062], [2.578, 3.71, 7.668], [9.579, 6.684, 3.459], [1.717, 6.315, 7.674], [5.148, 5.016, 2.346], [1.744, 7.668, 5.119], [4.058, 4.543, 5.579], [8.463, 4.293, 4.345], [4.247, 9.909, 0.298], [1.519, 0.633, 9.896], [1.497, 3.188, 1.184], [8.35, 1.737, 4.438], [6.515, 5.093, 8.96], [9.359, 1.574, 1.193]], "Sc": [[7.241, 9.149, 8.826], [8.096, 5.479, 7.672], [5.259, 5.75, 0.448], [4.838, 1.193, 4.467], [1.521, 4.503, 9.125]], "Si": [[5.371, 9.935, 1.476], [4.598, 8.902, 9.07], [8.059, 0.075, 4.352], [0.718, 1.925, 0.412], [3.795, 3.342, 6.703], [3.157, 6.673, 8.281], [2.523, 8.865, 4.172], [9.239, 6.98, 9.827]]}}, "structure_relaxed_by_dft": {"cubic_cell_side_angstrom": 9.984, "positions_angstrom": {"Al": [[9.694, 0.094, 6.817], [9.398, 3.034, 5.347], [1.732, 1.719, 5.23], [4.008, 5.05, 3.72], [7.366, 3.084, 3.741], [8.264, 6.068, 4.79], [0.783, 7.323, 6.548], [1.433, 9.052, 9.177], [1.326, 6.816, 3.462], [8.377, 7.759, 2.673], [8.807, 2.361, 8.196], [5.919, 3.404, 8.935], [7.692, 1.812, 0.9], [5.08, 3.129, 2.088], [5.59, 8.149, 3.972], [1.886, 3.613, 2.878], [5.16, 5.914, 5.969]], "O": [[8.691, 3.565, 6.935], [0.363, 1.659, 6.332], [3.266, 5.74, 9.605], [3.071, 8.308, 8.734], [6.991, 2.898, 2.056], [1.784, 0.281, 4.334], [9.398, 6.336, 6.166], [4.694, 6.62, 4.427], [5.156, 3.033, 7.439], [8.877, 9.326, 5.534], [5.818, 2.861, 4.395], [3.567, 3.247, 3.149], [8.343, 7.509, 8.503], [2.221, 5.338, 3.238], [2.23, 8.135, 2.76], [0.31, 2.778, 9.041], [4.079, 9.142, 4.545], [8.609, 0.578, 8.097], [7.436, 2.56, 9.289], [5.504, 7.669, 9.694], [6.789, 0.285, 0.676], [4.91, 3.447, 0.348], [0.979, 3.049, 4.32], [0.83, 8.901, 7.461], [0.563, 7.867, 0.069], [8.511, 9.475, 2.929], [6.458, 9.832, 4.581], [3.362, 1.994, 5.808], [4.412, 6.66, 7.317], [5.5, 8.583, 2.289], [5.533, 9.556, 8.009], [9.616, 5.467, 9.328], [4.978, 1.245, 2.403], [7.206, 7.244, 3.9], [6.884, 5.782, 6.062], [8.208, 7.172, 1.054], [2.552, 3.716, 7.623], [9.591, 6.698, 3.445], [1.72, 6.324, 7.672], [5.158, 5.004, 2.348], [1.752, 7.652, 5.092], [4.057, 4.546, 5.569], [8.471, 4.293, 4.353], [4.229, 9.895, 0.332], [1.513, 0.634, 9.864], [1.51, 3.145, 1.21], [8.365, 1.737, 4.446], [6.492, 5.083, 8.932], [9.357, 1.558, 1.173]], "Sc": [[7.242, 9.156, 8.886], [8.06, 5.509, 7.663], [5.246, 5.705, 0.445], [4.86, 1.201, 4.475], [1.5, 4.511, 9.059]], "Si": [[5.362, 9.945, 1.496], [4.6, 8.874, 9.123], [8.07, 0.078, 4.35], [0.721, 1.926, 0.412], [3.789, 3.336, 6.676], [3.172, 6.666, 8.279], [2.533, 8.867, 4.163], [9.229, 6.982, 9.808]]}}, "run_times": ["a learned potential's quench at 7 K/ps in LAMMPS, 4 melts to a run, 4 runs (399 atoms): 3,252 to 3,476 s each on 4 vCPUs (AMD EPYC).", "a learned potential's quench of 6 small cells in LAMMPS (79 atoms): 148 s on 4 vCPUs (AMD EPYC).", "r²SCAN relaxation, 6 runs (79 to 81 atoms): 15 to 41 s each on 16 vCPUs (AMD EPYC, Intel Xeon).", "r²SCAN single point, 6 runs (79 to 81 atoms): 5 to 11 s each on 16 vCPUs (AMD EPYC, Intel Xeon).", "HSE06 single point, 6 runs (79 to 81 atoms): 11 to 21 s each on 16 vCPUs (AMD EPYC, Intel Xeon)."]}